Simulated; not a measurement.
{"title": "Ordered monolayers of R–SO₃H (R = butyl) on bare wurtzite ZnO(10-10)", "method": "Plane-wave PAW DFT in VASP 6.6.1, at 0 K with no vibrations. rev-vdW-DF2 relaxed the structures, and r²SCAN+rVV10, optB88-vdW and BEEF-vdW are single points on those. The three vdW-DFs use VASP's recommended PAW datasets at 500 eV, and r²SCAN+rVV10 harder ones at 600 eV. The single points have real-space projectors, a dipole correction and on a metal a finer mesh of k-points than the relaxations. Smearing is Gaussian, of 0.15 eV on a metal and otherwise 0.03, and energies are extrapolated to none. At each density, rigid molecules with extended chains were packed from random starts, the learned potential PET-MAD-S with D3 relaxed and varied the best of those, and DFT relaxed the lowest few. The free molecule is the lowest of up to four conformers, with its chain extended. A second search on the potential began from the lowest arrangements of the heads and their protons that it had found with ethyl tails. Where a layer seemed to lie too high it had a further start, which was built from a like layer with another tail or on a like face, or came from a longer search on the potential.", "known_errors": "This kind of calculation missed our marks against measured monolayers, each of which was compared at its measured density, or else at the one with the lowest energy per molecule. For 33 layers the change of work function was off by 0.5 to 0.6 eV (69 to 87%, by the functional), mostly too negative, which is about as poor as guessing one value. Only 8 of those were measured from a clean face, and there rev-vdW-DF2 was off by 0.4 eV (56%). The tilts of 22 were off by 23° (109%), mostly too large. The thicknesses of 13 were off by 18%, and the densities of 18 by 19%, both mostly too small. The energies are unchecked. A second, harder search of 55 random layers found a packing over 0.1 eV lower for 3 of them, by up to 0.3 eV (16%). It moved their changes of work function, which depend strongly on the packing, by about 0.14 eV (12%) on average, and by up to 1.6 eV. Finer k-points moved 16 layers' energies by at most 0.02 eV (0.3% on average). The layer is a perfect crystal with at most three molecules in its cell, on a flat face. So small a cell can space the heads unevenly, which overstates a layer's crowding. A real layer has disordered chains, domains and pinholes, and may rebuild the face, as thiolates do on Cu, Ag and Au by binding adatoms. The search started from the stated form of the head, with acidic protons free to move, so another form may be lower. No barrier to forming the layer, or to its falling apart, was calculated. The energies leave out the entropy that a gas loses on binding, and any solvent, so they don't by themselves say which density forms. ", "face": {"name": "bare wurtzite ZnO(10-10)", "made": "The slab was cut from the bulk crystal, with 4 bilayers, of which the lowest 2 are held. Its back is bare and relaxed. It keeps the lattice constants of r²SCAN+rVV10, and was relaxed again in each layer's own cell."}, "molecule": {"formula": "C₄H₁₀O₃S", "smiles": "OS(=O)(=O)CCCC", "R": "butyl"}, "equation": "R–SO₃H → RSO₃* + H*", "notation": "* marks what is on the face, and a negative energy is downhill from the clean face and the gas. The H* is on one of the face's anions. A tilt is from the face's normal, and the thickness runs from the clean face's highest atom to each molecule's highest, both other than H, and is averaged over the cell's molecules. The change of work function is that of the vacuum level over the face, against that under the slab. It leaves out band bending.", "layers": [{"molecules_per_nm²": 3.98, "area_per_molecule_Å²": 25.1, "molecules_in_the_cell": 2, "k_points": "2×3", "energy_of_the_equation_per_molecule_eV": {"rev-vdW-DF2": -2.76, "r²SCAN+rVV10": -3.01, "optB88-vdW": -3.05, "BEEF-vdW": -2.56}, "energy_per_area_in_rev-vdW-DF2_eV_per_nm²": -11.0, "change_of_work_function_eV": {"rev-vdW-DF2": -0.09, "r²SCAN+rVV10": 0.0, "optB88-vdW": -0.09, "BEEF-vdW": 0.05}, "tilt_of_each_tail_degrees": [45, 32], "thickness_Å": 6.8, "gauche_bonds_within_the_cell's_tails": 0, "each_molecule's_bonds_to_the_face_Å": ["O–Zn 1.95", "O–Zn 1.98, O–Zn 2.03"], "packings_relaxed_with_the_potential": 479, "DFT's_other_packings_above_it_eV_per_molecule": [0.01, 0.02, 0.06]}, {"molecules_per_nm²": 2.98, "area_per_molecule_Å²": 33.5, "molecules_in_the_cell": 1, "k_points": "3×3", "energy_of_the_equation_per_molecule_eV": {"rev-vdW-DF2": -3.05, "r²SCAN+rVV10": -3.34, "optB88-vdW": -3.35, "BEEF-vdW": -2.83}, "energy_per_area_in_rev-vdW-DF2_eV_per_nm²": -9.1, "change_of_work_function_eV": {"rev-vdW-DF2": 0.27, "r²SCAN+rVV10": 0.36, "optB88-vdW": 0.28, "BEEF-vdW": 0.37}, "tilt_of_each_tail_degrees": [59], "thickness_Å": 5.4, "gauche_bonds_within_the_cell's_tails": 0, "each_molecule's_bonds_to_the_face_Å": ["O–Zn 1.98, O–Zn 2.04"], "packings_relaxed_with_the_potential": 231, "DFT's_other_packings_above_it_eV_per_molecule": [0.02, 0.17]}, {"molecules_per_nm²": 2.39, "area_per_molecule_Å²": 41.9, "molecules_in_the_cell": 2, "k_points": "1×3", "energy_of_the_equation_per_molecule_eV": {"rev-vdW-DF2": -2.99, "r²SCAN+rVV10": -3.29, "optB88-vdW": -3.27, "BEEF-vdW": -2.78}, "energy_per_area_in_rev-vdW-DF2_eV_per_nm²": -7.1, "change_of_work_function_eV": {"rev-vdW-DF2": 0.15, "r²SCAN+rVV10": 0.22, "optB88-vdW": 0.15, "BEEF-vdW": 0.24}, "tilt_of_each_tail_degrees": [65, 85], "thickness_Å": 4.6, "gauche_bonds_within_the_cell's_tails": 0, "each_molecule's_bonds_to_the_face_Å": ["O–Zn 1.97, O–Zn 2.04", "O–Zn 2.00, O–Zn 2.05"], "packings_relaxed_with_the_potential": 476, "DFT's_other_packings_above_it_eV_per_molecule": [0.04, 0.06]}], "between_the_densities": {"molecules_per_nm²_with_the_lowest_energy_per_molecule": {"rev-vdW-DF2": 2.98, "r²SCAN+rVV10": 2.98, "optB88-vdW": 2.98, "BEEF-vdW": 2.98}, "one_density_is_within_0.05_eV_of_the_lowest_in_every_method": true, "energy_of_each_added_molecule_eV": {"from 2.39 to 2.98 per nm²": {"rev-vdW-DF2": -3.3, "r²SCAN+rVV10": -3.6, "optB88-vdW": -3.7, "BEEF-vdW": -3.0}, "from 2.98 to 3.98 per nm²": {"rev-vdW-DF2": -1.9, "r²SCAN+rVV10": -2.0, "optB88-vdW": -2.2, "BEEF-vdW": -1.8}}, "note": "An added molecule's energy is a small difference between two layers, which magnifies their errors several times."}, "structure_of_one_layer": {"molecules_per_nm²": 3.98, "cell_Å": [[-6.451, 5.196, 0.0], [-3.226, -5.196, 0.0], [0.0, 0.0, 36.0]], "atoms_Å": ["Zn -8.07 0.16 1.34 held", "O -4.84 1.97 1.00 held", "Zn -3.23 2.58 1.82 held", "O -6.46 -0.66 1.96 held", "Zn -6.45 5.18 3.88 held", "O -6.45 1.94 3.77 held", "Zn -4.84 2.56 4.68 held", "O -8.06 -0.67 4.76 held", "Zn -8.06 -0.03 6.65", "O -4.84 1.95 6.61", "Zn -6.46 2.56 7.58", "O -6.44 4.54 7.58", "Zn -6.42 -0.01 9.46", "O -6.45 1.94 9.48", "Zn -4.86 2.51 10.51", "O -8.05 -0.68 10.39", "Zn -4.84 0.16 1.34 held", "O -4.84 -3.22 1.00 held", "Zn -3.23 -2.62 1.82 held", "O -3.23 -0.66 1.96 held", "Zn -6.45 -0.02 3.88 held", "O -3.22 1.94 3.77 held", "Zn -4.84 -2.64 4.68 held", "O -4.84 -0.67 4.76 held", "Zn -4.85 -0.04 6.65", "O -4.86 -3.24 6.60", "Zn -3.23 2.52 7.62", "O -6.45 -0.68 7.62", "Zn -3.14 -0.08 9.52", "O -3.24 1.93 9.56", "Zn -4.80 -2.76 10.49", "O -4.84 -0.73 10.41", "Zn -1.62 0.16 1.34 held", "O -8.07 1.97 1.00 held", "Zn -6.45 2.58 1.82 held", "O -6.46 4.54 1.96 held", "Zn -3.23 -0.02 3.88 held", "O -3.22 -3.26 3.77 held", "Zn -8.06 2.56 4.68 held", "O -1.61 -0.67 4.76 held", "Zn -1.61 -0.03 6.65", "O -8.06 1.95 6.59", "Zn -3.23 -2.63 7.55", "O -3.23 -0.64 7.60", "Zn -6.53 5.15 9.47", "O -3.23 -3.26 9.41", "Zn -1.63 -2.60 10.45", "O -1.59 -0.69 10.44", "O -4.06 0.40 12.63", "S -4.97 1.33 13.34", "O -5.46 2.39 12.36", "O -6.08 0.70 14.02", "C -3.98 2.23 14.53", "C -4.82 3.17 15.38", "C -3.97 3.89 16.43", "C -4.78 4.91 17.22", "H -3.48 1.45 15.12", "H -3.22 2.76 13.94", "H -5.62 2.59 15.88", "H -5.32 3.91 14.74", "H -3.14 4.40 15.92", "H -3.52 3.15 17.12", "H -5.61 4.44 17.76", "H -5.21 5.67 16.54", "H -4.16 5.44 17.96", "O -10.79 2.33 12.41", "S -9.59 1.68 13.06", "O -9.93 0.51 13.83", "O -8.54 1.39 12.01", "C -8.84 2.92 14.10", "C -9.74 3.34 15.27", "C -8.95 4.22 16.25", "C -9.83 4.74 17.39", "H -7.91 2.44 14.43", "H -8.59 3.77 13.45", "H -10.12 2.44 15.79", "H -10.61 3.89 14.88", "H -8.49 5.05 15.70", "H -8.12 3.63 16.67", "H -10.28 3.91 17.96", "H -10.67 5.35 17.00", "H -9.26 5.36 18.09", "H -4.68 -0.37 11.35", "H -8.14 -0.23 11.28"]}, "run_times": ["rev-vdW-DF2 relaxation of a molecule in VASP, with the learned potential PET-MAD-S choosing the steps, 3 runs (18 atoms): 219 to 421 s each on 32 vCPUs (AMD EPYC, Intel Xeon).", "single points of a molecule in VASP, in rev-vdW-DF2, optB88-vdW, BEEF-vdW (18 atoms): 311 s on 32 vCPUs (AMD EPYC).", "single points of a molecule in VASP, in r²SCAN+rVV10 (18 atoms): 372 s on 32 vCPUs (AMD EPYC).", "search over packings with the learned potential PET-MAD-S and D3, 12 runs (72 to 116 atoms): 573 to 1,602 s each on 32 vCPUs (AMD EPYC, Intel Xeon).", "rev-vdW-DF2 relaxation in VASP, with the learned potential PET-MAD-S choosing the steps, 10 runs (80 to 116 atoms): 306 to 2,547 s each on 32 vCPUs (AMD EPYC, Intel Xeon).", "rev-vdW-DF2 relaxation in VASP, with the learned potential PET-MAD-S choosing the steps, 9 runs (32 to 50 atoms): 529 to 1,682 s each on 16 vCPUs (AMD EPYC, Intel Xeon).", "single points in VASP, in rev-vdW-DF2, optB88-vdW, BEEF-vdW, 3 runs (80 to 116 atoms): 458 to 2,136 s each on 32 vCPUs (AMD EPYC, Intel Xeon).", "single points in VASP, in r²SCAN+rVV10, 6 runs (32 to 116 atoms): 449 to 2,043 s each on 32 vCPUs (AMD EPYC, Intel Xeon).", "single points in VASP, in rev-vdW-DF2, with spin, 2 runs (84 to 116 atoms): 466 to 870 s each on 32 vCPUs (AMD EPYC, Intel Xeon).", "single points in VASP, in rev-vdW-DF2, optB88-vdW, BEEF-vdW, 3 runs (32 to 50 atoms): 689 to 1,126 s each on 16 vCPUs (AMD EPYC, Intel Xeon).", "search over packings with the learned potential PET-MAD-S and D3, 6 runs (44 to 50 atoms): 170 to 383 s each on 16 vCPUs (AMD EPYC, Intel Xeon).", "single points in VASP, in rev-vdW-DF2, with spin (50 atoms): 464 s on 16 vCPUs (Intel Xeon)."]}